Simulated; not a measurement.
{"formula": "Cs4Cu6S5", "space_group": "P31m", "property": "Bader charges", "method": {"name": "r²SCAN+rVV10, with Bader's analysis of the density", "program": "our DFT code", "known_error": "In our tests on over 100 crystals, our DFT code's and VASP's mean charges of an element differed by 0.01 e in the median, and by about 0.3 e at most, in perchlorates, where our DFT code's match a calculation with all the electrons."}, "notes": ["Sites are numbered by element in the order of the structure's list, and are given only where an element's atoms differ by 0.05 e or more.", "A Bader charge is not an oxidation state: in a salt it's usually smaller, and in an alloy it also counts how the atoms share the space.", "Our own script averages the atoms' charges, and gives any maximum of the density on a bond between two like atoms of a non-metal or metalloid to those atoms.", "The remaining notes are on the crystal's structure and ground state.", "r²SCAN+rVV10 puts Cu's and Ag's filled d levels too high, so such a compound's gap is typically 0.6 to 1.1 eV too narrow, and can close."], "caution": "The crystal's structure or ground state is in some doubt; see the notes after the results.", "structure": {"cell": {"a": 9.082, "c": 6.447}, "sites": [["Cs", "1a", 0, 0, 0], ["Cs", "3c", 0.3665, 0, 0.424], ["Cu", "6d", 0.1678, 0.6777, 0.8906], ["S", "2b", "1/3", "2/3", 0.1213], ["S", "3c", 0.7005, 0, 0.6775]], "relaxed_in": "r²SCAN+rVV10", "starting_structure": "a guess, made by putting other elements into another crystal's structure, and relaxing or resizing it with learned potentials"}, "values": {"mean_charges_e": {"Cs": 0.8, "Cu": 0.28, "S": -0.98}, "charges_of_unlike_sites_e": {"S1": -0.91, "S2": -1.02}, "mean_basin_volumes_Å3": {"Cs": 40.5, "Cu": 21.5, "S": 32.5}}, "ground_state": {"method": "r²SCAN+rVV10", "program": "our DFT code", "energy_above_hull_meV_per_atom": 33, "magnetic_order": "none"}, "notes_on_the_results": {"notes": ["The remaining notes are on the crystal's structure and ground state.", "The crystal's relaxation moved far from the starting structure."]}, "run_times": {"this_property": ["Our DFT code, r²SCAN+rVV10 single point with Bader charges (15 atoms, 96 k-points): 66 s on 4 vCPUs (Intel Xeon)."]}}